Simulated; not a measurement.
{"property": "how strain changes a point defect's energies", "host": "wurtzite ZnO", "formula": "ZnO", "defect": "Al on a site of Zn paired with N on a site of O", "symbol": "Al_Zn–N_O", "method": "Plane-wave PAW DFT, in a supercell of 300 sites with one k-point at Γ, Gaussian smearing of 0.01 eV and no symmetry, at 0 K and without vibrations, dispersion or spin–orbit coupling. Each charge starts from its own lowest site, structure and spin, which a search of many sites, rebonded shapes and random moves had found in r²SCAN and HSE06, without strain and with an older build. HSE06 relaxed the atoms to 0.005 eV/Å without strain, and to 0.01 at each strain of the series. DD-r²SCAN, r²SCAN and HSEsol each moved the atoms again, without strain. Each method has its own lattice and elastic constants, and its cutoff's middle is 510 eV in HSE06, 570 eV in DD-r²SCAN, 570 eV in r²SCAN and 570 eV in HSEsol. DD-r²SCAN is a dielectric-dependent global hybrid on r²SCAN, whose 23.1% of exact exchange is the inverse of r²SCAN's optical permittivity. Each relaxed cell was searched for lower electronic states, with an open shell's net spin held. A strained one starts from the unstrained structure and magnetic order, so another form may come lower under strain. Dipoles come from the stress less the perfect supercell's, averaged over the defect's own symmetry. Charged formation energies have Kumagai and Oba's correction, with r²SCAN's static permittivity and its slope in the strain. Their dipoles take the band edge's own slope, in place of the program's estimated offset.", "known_error": "Against measurements, and as a share of their mean size, HSE06 missed the volumes of 12 dopants in Si, Ge, GaAs and diamond by 20% on average, the pressure shifts of 16 levels in Si, Ge, GaAs and InP by 19%, and the traceless dipoles of 6 defects in Si and diamond by 26%, with every clear sign right. Most of those levels' shifts are largely the band's own. No other host was checked, and so no oxide or nitride.", "definitions": "Strain and stress are positive in tension. The conventional cell's a lies along x and its b in the plane of x and y, and tensors are listed as xx, yy, zz, yz, xz and xy. The elastic dipole is minus the formation energy's slope in the strain, with the atoms' chemical potentials fixed. The relaxation volume is that energy's slope in the pressure, where 1 Å³ is 6.24 meV/GPa. It's the crystal's change of volume at a fixed number of sites. An atom's listed neighbours are only its nearest, and may leave out bonds that are over about a tenth longer. A charged defect's values depend on where its electrons go, and have the Fermi level tied to the valence band's top unless they name the conduction band. Where a strain splits either edge, dipoles and slopes take its mean, while the series takes the highest valence state and the lowest conduction one. Under biaxial strain the crystal is a film on the named plane with a free face, and under uniaxial stress a bar along the named direction with free sides, both by linear elasticity. Slopes are for the printed orientation under each equivalent plane or direction. The series takes at each sign the one that lowers the energy most, as if the defect could turn. Each charge is oriented and turned by itself, so the difference of two charges' printed slopes needn't be a level's. The values hold only for the printed form and its copies under the host's symmetry. Any form on an unlike site or along an unlike bond (basal instead of along c, or the reverse) wasn't strained, though it can lie close in energy and have slopes of the other sign.", "notes": ["At the charge +1: In the search this pair lay above its separated parts at every Fermi level, so it isn't bound, and would last only while they can't move.", "r²SCAN has no value for the charge +1, since its spin was shared out differently."], "host_crystal": {"space_group": "P6_3mc", "a_b_c_Å": {"HSE06": [3.249, 3.249, 5.221], "DD-r²SCAN": [3.226, 3.226, 5.176], "r²SCAN": [3.236, 3.236, 5.211], "HSEsol": [3.215, 3.215, 5.167]}, "volume_per_atom_Å3": {"HSE06": 11.94, "DD-r²SCAN": 11.66, "r²SCAN": 11.81, "HSEsol": 11.57}, "bulk_modulus_GPa": {"HSE06": 145, "DD-r²SCAN": 158, "r²SCAN": 150, "HSEsol": 158}, "elastic_constants_in_HSE06_GPa": {"C11": 213, "C12": 121, "C13": 105, "C33": 219, "C44": 43, "C66": 46}, "band_gap_eV": {"HSE06": 2.52, "DD-r²SCAN": 3.41, "r²SCAN": 1.26, "HSEsol": 2.48}, "gap_under_pressure_meV_per_GPa": {"HSE06": 16.1, "DD-r²SCAN": 15.4, "r²SCAN": 10.3, "HSEsol": 14.6}, "dipole_to_add_per_unit_charge_for_the_conduction_band_in_HSE06_eV": [1.6, 1.6, 3.6, 0.0, 0.0, 0.0]}, "states": [{"charge": 1, "net_spin_μB": 1, "structure_in_HSE06": {"point_group_within_0.04_Å": "m", "in_words": "One Al has 3 O at 1.79 Å and 1 N at 1.87 Å, and lies on a site of Zn, which in the perfect crystal has 4 neighbours at a mean 1.98 Å. One N has 1 Al at 1.87 Å, 2 Zn at 2.00 to 2.01 Å and 1 Zn at 2.18 Å, and lies 0.19 Å from a site of O, which in the perfect crystal has 4 neighbours at a mean 1.98 Å. The largest moments, in μB, are 0.63 on N.", "nearest_atoms_Å": ["N 0.00 0.90 -0.27", "Al 0.00 -0.90 0.27", "O 1.48 -1.72 -0.31", "O 0.00 -0.86 2.06", "O -1.48 -1.72 -0.31", "Zn 1.63 1.96 0.19", "Zn -1.63 1.96 0.19", "Zn 0.00 1.10 -2.44"]}, "Bader_charges_and_volumes_in_HSE06": "Al +2.53 e and 3.7 Å³; N -1.43 e and 15.6 Å³; the perfect host's O -1.31 e and 13.4 Å³; the perfect host's Zn +1.31 e and 10.4 Å³", "elastic_dipole_eV": {"HSE06": [0.8, 0.8, -3.2, -1.1, 0.0, 0.0], "DD-r²SCAN": [1.1, 1.2, -2.9, -1.1, 0.0, 0.0], "HSEsol": [0.9, 0.8, -3.3, -1.2, 0.0, 0.0]}, "relaxation_volume_Å3": {"HSE06": -0.7, "DD-r²SCAN": -0.3, "HSEsol": -0.6}, "relaxation_volume_with_the_Fermi_level_at_the_conduction_band_Å3": {"HSE06": 1.9, "DD-r²SCAN": 2.2, "HSEsol": 1.7}, "slopes_of_the_formation_energy": {"meV_per_%_of_biaxial_strain": {"(0 0 1)": {"HSE06": -46, "DD-r²SCAN": -53, "HSEsol": -50}}, "meV_per_%_of_strain_under_uniaxial_stress": {"[1 0 0], [1 1 0], [0 1 0]": {"HSE06": -13, "DD-r²SCAN": -15, "HSEsol": -14}}}}, {"charge": 0, "net_spin_μB": 0, "structure_in_HSE06": {"point_group_within_0.1_Å": "m", "in_words": "One Al has 1 N at 1.81 Å and 3 O at 1.82 Å, and lies on a site of Zn, which in the perfect crystal has 4 neighbours at a mean 1.98 Å. One N has 1 Al at 1.81 Å and 3 Zn at 1.95 Å, and lies 0.15 Å from a site of O, which in the perfect crystal has 4 neighbours at a mean 1.98 Å.", "nearest_atoms_Å": ["Al -0.74 0.43 0.29", "N 0.74 -0.43 -0.28", "O -0.79 2.16 -0.27", "O -0.79 0.46 2.11", "O -2.26 -0.40 -0.27", "Zn 0.86 -2.30 0.26", "Zn 2.42 0.41 0.26", "Zn 0.86 -0.50 -2.23"]}, "Bader_charges_and_volumes_in_HSE06": "Al +2.53 e and 3.7 Å³; N -1.84 e and 15.6 Å³", "elastic_dipole_eV": {"HSE06": [-3.2, -3.3, -3.1, 0.0, -0.1, -0.1], "DD-r²SCAN": [-3.2, -3.3, -3.0, 0.0, -0.1, -0.1], "r²SCAN": [-3.1, -3.1, -2.9, 0.0, 0.0, 0.0], "HSEsol": [-3.0, -3.1, -2.9, 0.0, -0.1, -0.1]}, "relaxation_volume_Å3": {"HSE06": -3.5, "DD-r²SCAN": -3.2, "r²SCAN": -3.2, "HSEsol": -3.1}, "slopes_of_the_formation_energy": {"meV_per_%_of_biaxial_strain": {"(0 0 1)": {"HSE06": 35, "DD-r²SCAN": 33, "r²SCAN": 32, "HSEsol": 32}}, "meV_per_%_of_strain_under_uniaxial_stress": {"[1 0 0], [0 1 0]": {"HSE06": 9, "DD-r²SCAN": 8, "r²SCAN": 8, "HSEsol": 8}, "[1 1 0]": {"HSE06": 11, "DD-r²SCAN": 11, "r²SCAN": 9, "HSEsol": 10}}}}], "levels": [{"transition": "(+1/0)", "above_the_valence_band_eV": {"HSE06": 0.65, "DD-r²SCAN": 1.14, "HSEsol": 0.55}, "growth_of_its_distance_from_the_valence_band_meV_per_GPa": {"HSE06": -18, "DD-r²SCAN": -18, "HSEsol": -15}, "growth_of_its_distance_from_the_conduction_band_meV_per_GPa": {"HSE06": 34, "DD-r²SCAN": 33, "HSEsol": 30}}], "agreement_of_the_methods": "Each of the defect's volumes and slopes has 3 to 4 methods. Of the 9 that aren't close to zero, they agree on every sign, and their range is a median 13% of the largest size. They agree on the order of the charges' volumes.", "series_in_HSE06": {"hydrostatic_pressure": {"volume_change_%": [-1.5, 0.0, 1.5], "pressure_GPa": [2.25, 0.0, -2.1], "band_gap_eV": [2.559, 2.524, 2.489], "charge_+1": {"change_in_formation_energy_meV": [-12, 0, 8], "the_same_at_the_conduction_band_meV": [23, 0, -27], "mean_distance_from_Al_to_its_3_nearest_O_Å": [1.786, 1.792, 1.799], "mean_distance_from_N_to_its_1_nearest_Al_Å": [1.865, 1.873, 1.88]}, "charge_0": {"change_in_formation_energy_meV": [-49, 0, 47], "mean_distance_from_Al_to_its_1_nearest_N_Å": [1.801, 1.808, 1.816], "mean_distance_from_N_to_its_1_nearest_Al_Å": [1.801, 1.808, 1.816]}, "(+1/0)_above_the_valence_band_eV": [0.617, 0.654, 0.693]}, "biaxial_strain_on_(0 0 1)": {"strain_%": [-2.0, -1.0, 0.0, 1.0, 2.0], "stress_GPa": [-4.88, -2.39, 0.0, 2.27, 4.43], "volume_change_per_unit_strain": 1.04, "band_gap_eV": [2.508, 2.519, 2.524, 2.523, 2.516], "rise_of_the_valence_top_beyond_its_mean_slope_meV": [2, 1, 0, 1, 3], "charge_+1": {"change_in_formation_energy_meV": [99, 48, 0, -45, -87], "the_same_at_the_conduction_band_meV": [83, 43, 0, -46, -95], "mean_distance_from_Al_to_its_3_nearest_O_Å": [1.784, 1.788, 1.792, 1.797, 1.801], "mean_distance_from_N_to_its_1_nearest_Al_Å": [1.858, 1.865, 1.873, 1.88, 1.889]}, "charge_0": {"change_in_formation_energy_meV": [-64, -34, 0, 36, 74], "mean_distance_from_Al_to_its_1_nearest_N_Å": [1.796, 1.802, 1.808, 1.815, 1.823], "mean_distance_from_N_to_its_1_nearest_Al_Å": [1.796, 1.802, 1.808, 1.815, 1.823]}, "(+1/0)_above_the_valence_band_eV": [0.491, 0.572, 0.654, 0.736, 0.815]}, "uniaxial_stress_along_[1 0 0]_unless_another_is_named": {"strain_%": [-1.0, 0.0, 1.0], "stress_GPa": [-1.33, 0.0, 1.3], "volume_change_per_unit_strain": 0.29, "band_gap_eV": [2.506, 2.524, 2.507], "rise_of_the_valence_top_beyond_its_mean_slope_meV": [17, 0, 16], "charge_+1": {"change_in_formation_energy_meV": [31, 0, 4], "the_same_at_the_conduction_band_meV": [13, 0, -13], "mean_distance_from_Al_to_its_3_nearest_O_Å": [1.791, 1.792, 1.794], "mean_distance_from_N_to_its_1_nearest_Al_Å": [1.872, 1.873, 1.874]}, "charge_0": {"direction": ["[1 1 0]", null, "[1 0 0]"], "change_in_formation_energy_meV": [-10, 0, 10], "mean_distance_from_Al_to_its_1_nearest_N_Å": [1.807, 1.808, 1.811], "mean_distance_from_N_to_its_1_nearest_Al_Å": [1.807, 1.808, 1.811]}, "(+1/0)_above_the_valence_band_eV": [0.613, 0.654, 0.66]}}, "run_times": ["HSE06 relaxation and search for lower states of the perfect supercell, in the DFT code (300 atoms): 42 s on one H200.", "HSE06 relaxation and search for lower states, in the DFT code, 2 runs (300 atoms): 50 to 73 s each on one H100.", "HSE06 relaxations and searches for lower states under strain of the perfect supercell, in the DFT code, 4 runs (300 atoms): 83 to 149 s each on one H200.", "HSE06 relaxations and searches for lower states under strain, in the DFT code, 2 runs (300 atoms): 347 to 481 s each on one H100.", "DD-r²SCAN relaxation and search for lower states of the perfect supercell, in the DFT code (300 atoms): 66 s on one H200.", "DD-r²SCAN relaxation and search for lower states, in the DFT code, 2 runs (300 atoms): 71 to 102 s each on one H100.", "r²SCAN relaxation and search for lower states of the perfect supercell, in the DFT code (300 atoms): 86 s on 32 vCPUs (AMD EPYC).", "r²SCAN relaxation and search for lower states, in the DFT code, 2 runs (300 atoms): 146 to 641 s each on 32 vCPUs (AMD EPYC 9755).", "HSEsol relaxation and search for lower states of the perfect supercell, in the DFT code (300 atoms): 69 s on one H100.", "HSEsol relaxation and search for lower states, in the DFT code, 2 runs (300 atoms): 65 to 90 s each on one H100."]}